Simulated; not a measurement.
{"series": "F at the Σ5 (001) twist boundary of fcc metals", "what_changes": "the host", "about": "These values are gathered from the members' own records, and the series may have further members that aren't given here. A pair of members is compared in the methods that have both. The methods disagree on it if two put it in opposite orders, each by more than any stated margin, and it's otherwise too close to tell if one is within that margin. Signs are counted likewise. A percentage is null where the mean size is within the margin. Agreement between methods doesn't show that they're right.", "quantities": [{"quantity": "segregation energy, in eV: the guest's lowest form at the boundary less its lowest in the bulk, so negative where it's bound", "methods_and_checks": ["r²SCAN relaxations, from a learned potential's search, with the other methods as single points on those structures, scaled to their own lattices. They're at 0 K, with one guest in a small periodic cell. In our tests on 14 cases in metals, twice the area moved the lowest segregation energy by 0.04 eV on average (6% of the mean size, and at most 0.20 eV), and the change in the work of separation by 0.05 eV on average (5% of the mean size, and at most 0.39 eV). Harder searches on other potentials found a form over 0.05 eV lower, in the bulk or at the boundary, in none of 40 random cases, and on the faces in 1 of 40. This sort missed its lab check, of segregation energies in metals. Differences between guests' enthalpies in one metal were off by 0.43 eV, or 139% of their measured size. The median of three of our higher-energy boundaries stood for a polycrystal. Ours is the lowest site's energy at 0 K, while a measurement is made hot, and averages over many sites."], "members": [{"member": "Cu", "r²SCAN": -0.75, "PBEsol": -0.69, "RPBE": -0.64}, {"member": "Rh", "r²SCAN": -1.37, "PBEsol": -1.35, "RPBE": -1.26}, {"member": "Ir", "r²SCAN": -1.64, "PBEsol": -1.52, "RPBE": -1.49}], "agreement": {"margin": 0.05, "all methods": {"on_each_member's_sign": {"agree": 3, "disagree": 0}, "on_each_pair's_order": {"agree": 3, "disagree": 0}}, "PBEsol against r²SCAN": {"on_each_member's_sign": {"agree": 3, "disagree": 0}, "on_each_pair's_order": {"agree": 3, "disagree": 0}, "mean_difference": 0.0667, "mean_absolute_difference_as_percent_of_the_mean_size": 5.3, "mean_absolute_difference_in_changes_between_members_as_percent_of_their_mean_size": 11.2}, "RPBE against r²SCAN": {"on_each_member's_sign": {"agree": 3, "disagree": 0}, "on_each_pair's_order": {"agree": 3, "disagree": 0}, "mean_difference": 0.123, "mean_absolute_difference_as_percent_of_the_mean_size": 9.8, "mean_absolute_difference_in_changes_between_members_as_percent_of_their_mean_size": 4.5}}}, {"quantity": "change in the ideal work of separation, in eV for each guest, when the boundary is parted into two free faces, with the guest in its lowest form on or just under either face", "methods_and_checks": ["r²SCAN relaxations, from a learned potential's search, with the other methods as single points on those structures, scaled to their own lattices. They're at 0 K, with one guest in a small periodic cell. In our tests on 14 cases in metals, twice the area moved the lowest segregation energy by 0.04 eV on average (6% of the mean size, and at most 0.20 eV), and the change in the work of separation by 0.05 eV on average (5% of the mean size, and at most 0.39 eV). Harder searches on other potentials found a form over 0.05 eV lower, in the bulk or at the boundary, in none of 40 random cases, and on the faces in 1 of 40. This sort passed its lab check, of the sign of a guest's effect on cohesion in metals. Most of those measurements are loose, and the size of the change is unchecked."], "members": [{"member": "Cu", "r²SCAN": -1.78, "PBEsol": -1.92, "RPBE": -1.73}, {"member": "Rh", "r²SCAN": -2.6, "PBEsol": -2.85, "RPBE": -2.61}, {"member": "Ir", "r²SCAN": -3.04, "PBEsol": -3.25, "RPBE": -3.02}], "agreement": {"margin": 0.05, "all methods": {"on_each_member's_sign": {"agree": 3, "disagree": 0}, "on_each_pair's_order": {"agree": 3, "disagree": 0}}, "PBEsol against r²SCAN": {"on_each_member's_sign": {"agree": 3, "disagree": 0}, "on_each_pair's_order": {"agree": 3, "disagree": 0}, "mean_difference": -0.2, "mean_absolute_difference_as_percent_of_the_mean_size": 8.1, "mean_absolute_difference_in_changes_between_members_as_percent_of_their_mean_size": 8.7}, "RPBE against r²SCAN": {"on_each_member's_sign": {"agree": 3, "disagree": 0}, "on_each_pair's_order": {"agree": 3, "disagree": 0}, "mean_difference": 0.02, "mean_absolute_difference_as_percent_of_the_mean_size": 1.1, "mean_absolute_difference_in_changes_between_members_as_percent_of_their_mean_size": 4.8}}}]}